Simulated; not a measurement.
{"formula": "AgMnCrS4", "space_group": "Imma", "property": "magnetic ground state among collinear orders", "method": {"name": "r²SCAN", "program": "dft", "known_error": "On metals of V to Ni other than oxides and halides in our tests, it told rightly whether a magnet has a net moment or is an antiferromagnet in 82 of 96, made strong magnets' net moments 14% too large on average, and gave moments to 13 of 22 that have no magnetic order. Its competing phases and elements may have used one too. Put on one zero, their energies agreed within 0.13 meV per atom in nine of ten, but about one magnetic run in fifty ended in another state."}, "notes": ["The moments are spins alone, and a site's is that within a sphere whose radius is about 0.4 of its atom's shortest bond.", "A label such as S1 counts that element's sites, in the structure's order.", "The polarisation is averaged over about 0.1 eV.", "In our tests r²SCAN made most magnetic metals' net moments too large, a few by over half. A weak moment can be several times too large, and even a large one may not be real.", "Without a U, r²SCAN can turn an insulating sulfide or selenide with moments into a metal, as r²SCAN did GaV₄S₈ in our tests, though most such metals had no gap in HSE06 either."], "caution": "Some of these results are doubtful; see the notes after them.", "values": {"magnetic_order": "ferromagnetic", "kind_of_order_is_decided_in_this_method": true, "net_moment_μB_per_formula_unit": 6.0, "magnetisation_T": 0.54, "site_moments_μB": {"Ag": -0.06, "Mn": 3.28, "Cr": 2.74, "S1": -0.13, "S2": -0.1}, "spin_polarisation_at_fermi_level_percent": 98, "whole_band_gap_of_the_insulating_spin_eV": 0.61, "list_of_orders": [{"order": "parallel spins", "energy_meV_per_magnetic_atom": 0}, {"order": "spins opposed in 1/4 of the Cr–Mn pairs at 3.58 Å, half of the Cr–Cr pairs at 3.59 Å and none of the Mn–Mn pairs at 3.60 Å", "energy_meV_per_magnetic_atom": 24}, {"order": "spins opposed in 1/4 of the Cr–Mn pairs at 3.58 Å, half of the Cr–Cr pairs at 3.59 Å and half of the Mn–Mn pairs at 3.60 Å", "energy_meV_per_magnetic_atom": 28}, {"order": "Cr opposed to Mn (spins opposed in all of the Cr–Mn pairs at 3.58 Å, none of the Cr–Cr pairs at 3.59 Å and none of the Mn–Mn pairs at 3.60 Å)", "energy_meV_per_magnetic_atom": 82}]}, "structure": {"cell": {"a": 7.204, "b": 7.177, "c": 10.096}, "sites": [["Ag", "4e", 0, 0.25, 0.6218], ["Mn", "4c", 0.25, 0.25, 0.25], ["Cr", "4a", 0, 0, 0], ["S", "8h", 0, 0.0302, 0.2381], ["S", "8i", 0.2209, 0.25, 0.0156]], "relaxed_in": "r²SCAN", "starting_structure": "a guess, made by putting other elements into another crystal's structure, and relaxing or resizing it with learned potentials"}, "ground_state": {"method": "r²SCAN", "program": "dft", "energy_above_hull_meV_per_atom": 0}, "notes_on_the_results": {"notes": ["By their coarse meshes of k-points, the list's energies can be several meV off.", "This is the lowest state found from 12 collinear starts. The list's distances and energies, per Mn or Cr atom, are from rougher runs with fewer k-points, on the structure relaxed from parallel spins. With the two compared states relaxed and with the full k-points, the best other state lies 23 meV per Mn or Cr atom higher. The list leaves out further states, from +34 up.", "It is a half-metal, with its gap in the minority spin."]}}